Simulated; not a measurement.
{"formula": "MgPt2Al9", "space_group": "I4_1/amd", "property": "orbital make-up of the electronic states", "method": {"name": "r²SCAN, with Löwdin's projections of the states", "program": "our DFT code", "known_error": "In our tests on 61 crystals, our DFT code and VASP agreed within 0.05 eV on a centre and 1 point on a share nine times in ten, but another choice of orbitals often changes a share by 10 to 60% of itself, and typically moves a centre by 0.1 eV, or by 0.3 for an early metal's d and 0.7 for a metal's p."}, "notes": ["Our DFT code projects the states on free atoms' orbitals, made orthogonal by Löwdin's method, and our own script averages over energy, so counts and shares are approximate.", "A shell's centre is the mean energy of the middle 80% of its filled states, over all its element's atoms, and its marks are the means around their 10% and 90% points. Its count includes its share of the bonds, so a formally empty shell has one too.", "Energies are from the Fermi level, and states are counted down to −12 eV, or −17 for Al 3p. A shell may have gaps between its marks, so its centre is a mean and needn't be a level. Weight in a distant band can pull a mark far out, and the centre too.", "Densities of states are of both spins, and are converged to about 5%, except beside narrow peaks and in dips. Those at the Fermi level are averaged over about 0.1 eV, so beside a steep edge they take in its tail.", "The rest of the states lies in shells that aren't named, such as most elements' outer s, or in no orbital, as between the atoms. Most metals' empty p shells aren't projected on, so their neighbours' counts and shares take in part of that weight.", "These states are calculated without spin–orbit coupling, which would split Pt 5d."], "values": {"filled_shells": {"Pt 5d": {"electrons_per_atom": 9.0, "centre_eV": -5.01, "lower_mark_eV": -6.8, "upper_mark_eV": -2.9}, "Al 3p": {"electrons_per_atom": 2.3, "centre_eV": -4.48, "lower_mark_eV": -8.9, "upper_mark_eV": -1.0}}, "states_at_the_fermi_level_per_eV_per_atom": 0.24, "mean_states_per_eV_per_atom_in_ranges_from_the_fermi_level": {"−1.5 to 0 eV": 0.29, "−0.3 to 0 eV": 0.24, "0 to 0.3 eV": 0.27, "0 to 1.5 eV": 0.33}, "shares_at_the_fermi_level_percent": {"Al 3p": 54, "Pt 5d": 9, "the rest": 37}, "states_at_the_fermi_level_per_eV_per_atom_of_its_element": {"Pt 5d": 0.13, "Al 3p": 0.17}}, "structure": {"origin_choice": 2, "cell": {"a": 10.917, "c": 6.704}, "sites": [["Mg", "4a", 0, 0.75, 0.125], ["Pt", "8d", 0, 0, 0.5], ["Al", "4b", 0, 0.25, 0.375], ["Al", "32i", 0.1205, 0.0571, 0.1734]], "relaxed_in": "r²SCAN", "starting_structure": "a guess, made by putting other elements into a known structure and scaling its cell"}, "ground_state": {"method": "r²SCAN", "program": "our DFT code", "energy_above_hull_meV_per_atom": 114, "magnetic_order": "none"}, "notes_on_the_results": {"notes": ["Within 1.5 eV of the Fermi level the density of states, per eV and atom and averaged over about 0.1 eV, is highest (0.46) at the upper end of that range. Within 1.5 eV of the Fermi level it is lowest (0.22) at −1.20 eV."]}, "run_times": {"this_property": ["Our DFT code, r²SCAN single point with density of states (24 atoms, 6×6×6 k-mesh, 12×12×12 k-mesh for the density of states): 35 s on 16 vCPUs (AMD EPYC)."]}}